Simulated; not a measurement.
{"material": "P-3m1 BaMg₂Sb₂(0001) on I-42m Cu₂CdGeSe₄(001)", "family": "junctions of semiconductors and insulators", "design": {"substrate": "Cu2CdGeSe4", "film": "BaMg2Sb2", "fit": 1}, "method": "One abrupt interface between two stoichiometric slabs in vacuum, at 0 K, with the film strained to the substrate. Indices are on the axes of each space group's standard setting. Each crystal was relaxed beforehand in r²SCAN+rVV10 in VASP. The learned potential PET-MAD ranked its faces and endings, and with D3 chose the arrangement, and but for magnetic metals and some other magnets set the film's thinning and inner displacements and each slab's far face, which DFT holds as they are. r²SCAN+rVV10 in our DFT code (PAW, 480 eV, dipole correction) relaxed up to 6 Å on each side of the interface, and the same atoms of each slab alone, for up to three pairs of endings. The values are those of the pair with the highest work of separation less the cost of its two cuts, which is the potential's less what the bare slabs gain in DFT. Band edges are those of the unstrained bulk crystals in HSE06, plus any spin–orbit shift from r²SCAN in VASP, lined up by the atoms' potentials in each slab's middle, and followed to the interface along any field there.", "check_against_measurements": {"summary": "The valence offsets were compared with published measurements on 103 pairs, whatever face was measured, and the conduction offsets on 40, many of them derived from measured gaps. They were 0.91 and 0.93 eV off (root mean square). Half of the valence offsets were within 0.38 eV, but 19 missed by over 1 eV, and the worst by 3.9 eV. Sorted afterwards, those with a face that is said to be made neutral by a partly filled plane, or with a warning of a field, did no better than predicting no change, and those with a gap of over 6 eV were about 1.2 eV off. The work and the dipole are unchecked. About a fifth of the library was added after this comparison: most of its magnets, ordered alloys and semimetals, every crystal of over 24 atoms, and those with Pr, Nd or a noble gas.", "properties": {"valence offset": {"bar": "missed, with a mean error in a change of 0.92 eV, against a bar of 0.35 and 1.76 for predicting no change", "least_change_taken_as_resolved": "0.95 eV"}, "conduction offset": {"bar": "missed, with a mean error in a change of 0.70 eV, against a bar of 0.35 and 1.42 for predicting no change", "least_change_taken_as_resolved": "0.95 eV"}}}, "warnings": ["Nothing tests how far the two crystals would react in time, or whether this interface could be grown. Other faces, endings or oxygen contents can give very different values."], "caution": "Some of these results are doubtful; see the notes after them.", "substrate": {"formula": "Cu2CdGeSe4", "space_group": "I-42m", "lattice_lengths_A": [5.754, 5.754, 11.037], "face": "(001)", "cells_in_the_ending": 1, "outer_planes_before_relaxing": "Cu, Se₂ at 1.3 Å, CdGe at 2.8 Å (the cut goes through a plane of Cu₂, and leaves it partly filled, with Cu)", "on_the_relaxed_bare_face": "each element's outermost atom lies at a depth of 0.0 Å for Cu, 0.1 Å for Se, 1.5 Å for Cd and 1.6 Å for Ge", "hse06_gap_eV": 0.83, "r2scan_rvv10_gap_without_spin_orbit_coupling_eV": 0.17, "spin_orbit_coupling_included": true, "bare_ionisation_energy_eV": 5.3, "bare_electron_affinity_eV": 4.47}, "film": {"formula": "BaMg2Sb2", "space_group": "P-3m1", "lattice_lengths_A": [4.776, 4.776, 8.149], "face": "(0001)", "cells_in_the_ending": 1, "outer_planes_before_relaxing": "Mg, Sb at 0.9 Å", "on_the_relaxed_bare_face": "each element's outermost atom lies at a depth of 0.0 Å for Mg, 0.5 Å for Sb and 2.8 Å for Ba", "note": "The lattice lengths are the unstrained crystal's, and the bare levels the strained film's.", "hse06_gap_eV": 1.17, "r2scan_rvv10_gap_without_spin_orbit_coupling_eV": 1.16, "spin_orbit_coupling_included": true, "bare_ionisation_energy_eV": 4.2, "bare_electron_affinity_eV": 3.03}, "fit": "5 cells of BaMg₂Sb₂(0001) on 3 of Cu₂CdGeSe₄(001), with [1-100] along [110], in 99.3 Å² and 171 atoms; the film is strained by +2.2% and −1.6% in the plane and −0.1% along its normal", "values": {"valence_offset_eV": 0.61, "conduction_offset_eV": 0.94, "work_of_separation_J_per_m2": 0.7, "shortest_distance_across_A": 2.54, "interface_dipole_eV": -0.5, "alignment": "staggered (type II), with the lower conduction edge in Cu₂CdGeSe₄ and the higher valence edge in BaMg₂Sb₂"}, "standard_errors": {}, "definitions": {"valence_offset_eV": "The film's valence edge less the substrate's.", "conduction_offset_eV": "The film's conduction edge less the substrate's.", "work_of_separation_J_per_m2": "The energy to part the interface into two relaxed slabs, with the film still strained.", "shortest_distance_across_A": "The shortest distance between an atom of the substrate and one of the film.", "interface_dipole_eV": "How far joining raises the film's levels against the substrate's, from where a common vacuum level puts them."}, "search": ["the learned potential PET-MAD, with D3's dispersion, relaxed 32 placings, and has a work of separation of 0.71 J/m² for this one", "Cu₂CdGeSe₄ ends, before relaxing and in one cell of its face, in Cu, Se₂ at 1.3 Å, CdGe at 2.8 Å (the cut goes through a plane of Cu₂, and leaves it partly filled, with Cu)", "BaMg₂Sb₂ ends, before relaxing and in one cell of its face, in Mg, Sb at 0.9 Å"], "other_endings": [], "bonding": "shortest distance across 2.54 Å (Sb–Cu, the film's atom first); contacts within 1.17 times their covalent radii and 0.7 Å of both atoms' shortest: Sb–Cu 3.0 per nm² at 2.54–2.60 Å, Mg–Cu 5.0 per nm² at 2.60–3.15 Å, Mg–Se 4.0 per nm² at 2.64–2.96 Å", "structure": {"cell_A": [[5.754, 5.754, 0.0], [-11.508, 5.754, 0.0], [0.0, 0.0, 57.6]], "symbols": "Cu Se Se Cd Ge Se Se Cu Cu Se Se Cd Ge Se Se Cu Cu Se Se Cd Ge Se Se Cu Cu Se Se Cd Ge Se Se Cu Cu Se Se Cd Ge Se Se Cu Cu Se Se Cd Ge Se Se Cu Cu Se Se Cd Ge Se Se Cu Cu Se Se Cd Ge Se Se Cu Cu Se Se Cd Ge Se Se Cu Cu Se Se Cd Ge Se Se Cu Cu Se Se Cd Ge Se Se Cu Cu Se Se Cd Ge Se Se Cu Mg Sb Ba Sb Mg Mg Sb Ba Sb Mg Mg Sb Ba Sb Mg Mg Sb Ba Sb Mg Mg Sb Ba Sb Mg Mg Sb Ba Sb Mg Mg Sb Ba Sb Mg Mg Sb Ba Sb Mg Mg Sb Ba Sb Mg Mg Sb Ba Sb Mg Mg Sb Ba Sb Mg Mg Sb Ba Sb Mg Mg Sb Ba Sb Mg Mg Sb Ba Sb Mg Mg Sb Ba Sb Mg", "substrate_atoms": 96, "positions_from_the_learned_potential_A": [[-2.88, 5.77, 6.75], [-4.59, 10.08, 6.8], [-1.15, 7.19, 6.81], [-2.88, 8.63, 8.26], [-5.76, 5.75, 8.33], [-7.09, 4.42, 9.82], [-4.42, 7.08, 9.82], [-0.0, 8.63, 11.07], [-8.63, 5.75, 11.07], [-1.55, 7.3, 12.33], [-4.2, 9.96, 12.33], [-5.75, 5.75, 13.83], [-2.88, 8.63, 13.83], [-4.2, 7.3, 15.33], [-7.3, 4.2, 15.33], [-2.88, 5.75, 16.59], [-5.75, 8.63, 16.59], [-4.43, 10.18, 17.85], [-1.33, 7.08, 17.85], [-2.88, 8.63, 19.35], [-5.75, 5.75, 19.35], [-7.08, 4.43, 20.84], [-4.43, 7.08, 20.84], [-0.01, 8.62, 22.09], [-8.6, 5.78, 22.12], [-1.57, 7.3, 23.33], [-4.2, 9.96, 23.34], [-5.63, 5.8, 24.9], [-2.85, 8.67, 24.84], [-4.08, 7.34, 26.39], [-7.3, 4.26, 26.35], [-5.19, 9.34, 27.29], [-8.63, 5.77, 6.75], [1.17, 4.33, 6.8], [-6.91, 7.19, 6.81], [2.87, 2.88, 8.26], [-5.76, 11.51, 8.33], [4.41, 4.42, 9.82], [-10.17, 7.08, 9.82], [-5.75, 8.63, 11.07], [2.88, 5.75, 11.07], [-7.3, 7.3, 12.33], [1.55, 4.2, 12.33], [0.0, 0.0, 13.83], [2.88, 2.88, 13.83], [-9.96, 7.3, 15.33], [-7.3, 9.96, 15.33], [-8.63, 5.75, 16.59], [0.0, 2.88, 16.59], [1.33, 4.43, 17.85], [-7.08, 7.08, 17.85], [2.88, 2.88, 19.35], [0.0, 0.0, 19.35], [-7.08, 10.18, 20.84], [1.33, 1.33, 20.84], [-5.78, 8.61, 22.12], [2.84, 5.7, 22.1], [-7.28, 7.3, 23.44], [1.56, 4.21, 23.45], [5.65, 5.71, 24.75], [-8.6, 8.63, 24.94], [1.43, 1.48, 26.27], [4.17, 4.3, 26.46], [-0.47, 2.47, 27.39], [2.88, 5.77, 6.75], [-4.59, 4.33, 6.8], [-1.15, 1.44, 6.81], [-2.88, 2.88, 8.26], [-0.0, 5.75, 8.33], [-1.34, 4.42, 9.82], [1.34, 7.08, 9.82], [-0.0, 2.88, 11.07], [-2.88, 5.75, 11.07], [-1.55, 1.55, 12.33], [-4.2, 4.2, 12.33], [0.0, 5.75, 13.83], [-2.88, 2.88, 13.83], [1.55, 7.3, 15.33], [-1.55, 4.2, 15.33], [2.88, 5.75, 16.59], [0.0, 8.63, 16.59], [-4.43, 4.43, 17.85], [-1.33, 1.33, 17.85], [-2.88, 2.88, 19.35], [0.0, 5.75, 19.35], [-1.33, 4.43, 20.84], [1.33, 7.08, 20.84], [0.05, 2.92, 22.1], [-2.9, 5.73, 22.1], [-1.56, 1.55, 23.26], [-4.23, 4.18, 23.35], [0.03, 5.88, 24.86], [-2.87, 2.82, 24.78], [1.61, 7.33, 26.39], [-1.6, 4.25, 26.2], [-5.11, 3.55, 27.32], [-0.4, 6.15, 50.85], [2.27, 5.36, 50.32], [0.35, 3.44, 48.02], [-0.44, 6.11, 45.84], [2.24, 5.33, 44.97], [-0.42, 6.13, 42.95], [2.25, 5.35, 42.07], [0.33, 3.43, 39.89], [-0.44, 6.11, 37.7], [2.24, 5.33, 36.82], [-0.42, 6.13, 34.81], [2.25, 5.35, 33.93], [0.31, 3.47, 31.7], [-0.4, 6.09, 29.46], [2.41, 5.3, 28.54], [-3.85, 9.6, 50.85], [-1.19, 8.81, 50.32], [-3.1, 6.9, 48.02], [-3.89, 9.56, 45.84], [-1.22, 8.78, 44.97], [-3.87, 9.58, 42.95], [-1.2, 8.8, 42.07], [-3.12, 6.88, 39.89], [-3.89, 9.56, 37.7], [-1.22, 8.78, 36.82], [-3.87, 9.58, 34.81], [-1.2, 8.8, 33.93], [-3.1, 6.82, 31.7], [-4.03, 9.56, 29.6], [-1.49, 8.64, 28.72], [-5.01, 5.0, 50.85], [-2.34, 4.21, 50.32], [-4.25, 2.29, 48.02], [-5.04, 4.96, 45.84], [-2.37, 4.18, 44.97], [-5.02, 4.98, 42.95], [-2.35, 4.2, 42.07], [-4.27, 2.28, 39.89], [-5.04, 4.96, 37.7], [-2.37, 4.18, 36.82], [-5.02, 4.98, 34.81], [-2.35, 4.2, 33.93], [-4.27, 2.23, 31.67], [-5.1, 4.87, 29.48], [-2.37, 4.2, 28.72], [-1.55, 1.54, 50.85], [-10.39, 6.51, 50.32], [-6.56, 10.35, 48.02], [-1.59, 1.51, 45.84], [-10.42, 6.48, 44.97], [-1.57, 1.53, 42.95], [-10.41, 6.5, 42.07], [-6.57, 10.33, 39.89], [-1.59, 1.51, 37.7], [-10.42, 6.48, 36.82], [-1.57, 1.53, 34.81], [-10.41, 6.5, 33.93], [-6.6, 10.37, 31.79], [-1.52, 1.5, 29.52], [-10.28, 6.51, 28.83], [-8.46, 8.45, 50.85], [-5.79, 7.66, 50.32], [-7.71, 5.74, 48.02], [-8.49, 8.41, 45.84], [-5.82, 7.63, 44.97], [-8.47, 8.43, 42.95], [-5.8, 7.65, 42.07], [-7.72, 5.73, 39.89], [-8.49, 8.41, 37.7], [-5.82, 7.63, 36.82], [-8.47, 8.43, 34.81], [-5.8, 7.65, 33.93], [-7.77, 5.7, 31.77], [-8.51, 8.42, 29.82], [-6.0, 7.53, 28.99]], "relaxed_positions_A": [[-2.88, 5.77, 6.75], [-4.59, 10.08, 6.8], [-1.15, 7.19, 6.81], [-2.88, 8.63, 8.26], [-5.76, 5.75, 8.33], [-7.09, 4.42, 9.82], [-4.42, 7.08, 9.82], [0.0, 8.63, 11.07], [-8.63, 5.75, 11.07], [-1.55, 7.3, 12.33], [-4.2, 9.96, 12.33], [-5.75, 5.75, 13.83], [-2.88, 8.63, 13.83], [-4.2, 7.3, 15.33], [-7.3, 4.2, 15.33], [-2.88, 5.75, 16.59], [-5.75, 8.63, 16.59], [-4.43, 10.18, 17.85], [-1.33, 7.08, 17.85], [-2.88, 8.63, 19.35], [-5.75, 5.75, 19.35], [-7.08, 4.43, 20.84], [-4.43, 7.08, 20.84], [-0.01, 8.62, 22.09], [-8.61, 5.78, 22.12], [-1.57, 7.31, 23.33], [-4.2, 9.96, 23.33], [-5.63, 5.79, 24.9], [-2.85, 8.66, 24.84], [-4.08, 7.31, 26.37], [-7.29, 4.25, 26.34], [-5.19, 9.3, 27.26], [-8.63, 5.77, 6.75], [1.17, 4.33, 6.8], [-6.91, 7.19, 6.81], [2.87, 2.88, 8.26], [-5.76, 11.51, 8.33], [4.41, 4.42, 9.82], [-10.17, 7.08, 9.82], [-5.75, 8.63, 11.07], [2.88, 5.75, 11.07], [-7.3, 7.3, 12.33], [1.55, 4.2, 12.33], [0.0, 0.0, 13.83], [2.88, 2.88, 13.83], [-9.96, 7.3, 15.33], [-7.3, 9.96, 15.33], [-8.63, 5.75, 16.59], [0.0, 2.88, 16.59], [1.33, 4.43, 17.85], [-7.08, 7.08, 17.85], [2.88, 2.88, 19.35], [0.0, 0.0, 19.35], [-7.08, 10.18, 20.84], [1.33, 1.33, 20.84], [-5.77, 8.61, 22.11], [2.84, 5.71, 22.1], [-7.28, 7.29, 23.42], [1.55, 4.21, 23.44], [5.65, 5.71, 24.76], [-8.6, 8.63, 24.94], [1.45, 1.48, 26.28], [4.18, 4.29, 26.46], [-0.45, 2.46, 27.36], [2.88, 5.77, 6.75], [-4.59, 4.33, 6.8], [-1.15, 1.44, 6.81], [-2.88, 2.88, 8.26], [-0.0, 5.75, 8.33], [-1.34, 4.42, 9.82], [1.34, 7.08, 9.82], [0.0, 2.88, 11.07], [-2.88, 5.75, 11.07], [-1.55, 1.55, 12.33], [-4.2, 4.2, 12.33], [0.0, 5.75, 13.83], [-2.88, 2.88, 13.83], [1.55, 7.3, 15.33], [-1.55, 4.2, 15.33], [2.88, 5.75, 16.59], [0.0, 8.63, 16.59], [-4.43, 4.43, 17.85], [-1.33, 1.33, 17.85], [-2.88, 2.88, 19.35], [0.0, 5.75, 19.35], [-1.33, 4.43, 20.84], [1.33, 7.08, 20.84], [0.04, 2.92, 22.11], [-2.89, 5.74, 22.1], [-1.56, 1.55, 23.26], [-4.22, 4.18, 23.33], [0.03, 5.89, 24.88], [-2.87, 2.83, 24.8], [1.6, 7.34, 26.41], [-1.59, 4.25, 26.23], [-5.12, 3.55, 27.3], [-0.4, 6.16, 50.87], [2.27, 5.38, 50.34], [0.35, 3.46, 48.04], [-0.44, 6.13, 45.86], [2.24, 5.34, 44.99], [-0.42, 6.15, 42.97], [2.25, 5.36, 42.09], [0.33, 3.44, 39.91], [-0.44, 6.13, 37.72], [2.24, 5.34, 36.84], [-0.42, 6.15, 34.83], [2.25, 5.36, 33.95], [0.31, 3.47, 31.76], [-0.4, 6.1, 29.44], [2.37, 5.29, 28.58], [-3.85, 9.62, 50.87], [-1.19, 8.83, 50.34], [-3.1, 6.91, 48.04], [-3.89, 9.58, 45.86], [-1.22, 8.8, 44.99], [-3.87, 9.6, 42.97], [-1.2, 8.82, 42.09], [-3.12, 6.9, 39.91], [-3.89, 9.58, 37.72], [-1.22, 8.8, 36.84], [-3.87, 9.6, 34.83], [-1.2, 8.82, 33.95], [-3.11, 6.84, 31.76], [-4.04, 9.57, 29.57], [-1.49, 8.65, 28.74], [-5.0, 5.01, 50.87], [-2.34, 4.23, 50.34], [-4.25, 2.31, 48.04], [-5.04, 4.98, 45.86], [-2.37, 4.19, 44.99], [-5.02, 5.0, 42.97], [-2.35, 4.21, 42.09], [-4.27, 2.29, 39.91], [-5.04, 4.98, 37.72], [-2.37, 4.19, 36.84], [-5.02, 5.0, 34.83], [-2.35, 4.21, 33.95], [-4.27, 2.24, 31.72], [-5.1, 4.88, 29.47], [-2.39, 4.19, 28.74], [-1.55, 1.56, 50.87], [-10.39, 6.53, 50.34], [-6.56, 10.36, 48.04], [-1.59, 1.53, 45.86], [-10.42, 6.5, 44.99], [-1.57, 1.54, 42.97], [-10.41, 6.52, 42.09], [-6.57, 10.35, 39.91], [-1.59, 1.53, 37.72], [-10.42, 6.5, 36.84], [-1.57, 1.54, 34.83], [-10.41, 6.52, 33.95], [-6.6, 10.38, 31.83], [-1.52, 1.51, 29.5], [-10.3, 6.52, 28.87], [-8.46, 8.47, 50.87], [-5.79, 7.68, 50.34], [-7.71, 5.76, 48.04], [-8.49, 8.43, 45.86], [-5.82, 7.65, 44.99], [-8.47, 8.45, 42.97], [-5.8, 7.67, 42.09], [-7.72, 5.75, 39.91], [-8.49, 8.43, 37.72], [-5.82, 7.65, 36.84], [-8.47, 8.45, 34.83], [-5.8, 7.67, 33.95], [-7.78, 5.72, 31.82], [-8.52, 8.44, 29.81], [-6.02, 7.53, 28.98]], "largest_force_eV_per_A": 0.044}, "notes_on_the_results": {"known_limit": "Our DFT code often warns that a k-mesh, which is shifted off Γ, lacks the crystal's symmetry. For 107 bulk crystals with that warning, the HSE06 gaps were within 0.1 eV of VASP's. Its effect on the slabs is untested. ", "warnings": ["Cu₂CdGeSe₄'s bare levels, and so the dipole, are those of its partly filled plane, and may be far from a real surface's. So may the line-up, where the crystals hardly bond."]}, "run_times": ["structure search with the learned potential PET-MAD and D3 (171 atoms): 165 s on 16 vCPUs (AMD EPYC).", "r²SCAN+rVV10 potentials and edges of a bulk crystal in our DFT code, 2 runs (5 to 8 atoms): 6 to 15 s each on 16 vCPUs (AMD EPYC).", "HSE06 band edges of a bulk crystal in our DFT code, 2 runs (5 to 8 atoms): 8 to 19 s each on 16 vCPUs (AMD EPYC).", "r²SCAN+rVV10 relaxation of a slab in our DFT code, 3 runs (75 to 171 atoms): 118 to 918 s each on 16 vCPUs (Intel Xeon).", "r²SCAN+rVV10 single point of a slab in our DFT code, 3 runs (75 to 171 atoms): 141 to 1,075 s each on 16 vCPUs (Intel Xeon)."]}